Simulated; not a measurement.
{"material": "Pnna SnWO₄(010) on F-43m GaP(110)", "family": "junctions of semiconductors and insulators", "design": {"substrate": "GaP", "film": "SnWO4", "fit": 1}, "method": "One abrupt interface between two stoichiometric slabs in vacuum, at 0 K, with the film strained to the substrate. Each crystal was relaxed beforehand in r²SCAN+rVV10 in VASP. The learned potential PET-MAD ranked its faces and endings, and with D3 chose the arrangement, and but for a ferromagnet set the film's thinning and inner displacements and each slab's far face, which DFT holds as they are. r²SCAN+rVV10 in our DFT code (PAW, 480 eV, dipole correction) relaxed up to 6 Å on each side of the interface, and the same atoms of each slab alone, for up to three pairs of endings. The values are those of the pair with the highest work of separation less what its two cuts cost in the potential. Band edges are those of the unstrained bulk crystals in HSE06, plus any spin–orbit shift from r²SCAN in VASP, lined up by the atoms' potentials in each slab's middle, and followed to the interface along any field there.", "check_against_measurements": {"summary": "The valence offsets were compared with published measurements on 103 pairs, whatever face was measured, and the conduction offsets on 40, many of them derived from measured gaps. They were 0.91 and 0.93 eV off (root mean square). Half of the valence offsets were within 0.38 eV, but 19 missed by over 1 eV, and the worst by 3.9 eV. Sorted afterwards, those with a face that is said to be made neutral by a partly filled plane, or with a warning of a field, did no better than predicting no change, and those with a gap of over 6 eV were about 1.2 eV off. The work and the dipole are unchecked. About a fifth of the library was added after this comparison: most of its magnets, ordered alloys and semimetals, every crystal of over 24 atoms, and those with Pr, Nd or a noble gas.", "properties": {"valence offset": {"bar": "missed, with a mean error in a change of 0.92 eV, against a bar of 0.35 and 1.76 for predicting no change", "least_change_taken_as_resolved": "0.95 eV"}, "conduction offset": {"bar": "missed, with a mean error in a change of 0.70 eV, against a bar of 0.35 and 1.42 for predicting no change", "least_change_taken_as_resolved": "0.95 eV"}}}, "known_limit": "An outer plane is only partly filled on SnWO₄(010) (which keeps Sn of a plane of Sn₂). Such a face's bare levels may be far from a real surface's, and so may the line-up where the crystals hardly bond. The comparison with measurements didn't count these among its partly filled polar planes. Our DFT code often warns that a k-mesh, which is shifted off Γ, lacks the crystal's symmetry. For 107 bulk crystals with that warning, the HSE06 gaps were within 0.1 eV of VASP's. Its effect on the slabs is untested.", "warnings": ["Nothing tests whether the two crystals would react, or whether this interface could be grown. Other faces, endings or oxygen contents can give very different values."], "substrate": {"formula": "GaP", "space_group": "F-43m", "lattice_lengths_A": [5.434, 5.434, 5.434], "face": "(110)", "cells_in_the_ending": 1, "outer_planes_before_relaxing": "GaP, GaP at 1.9 Å", "hse06_gap_eV": 2.21, "spin_orbit_coupling_included": true, "bare_ionisation_energy_eV": 5.75, "bare_electron_affinity_eV": 3.53}, "film": {"formula": "SnWO4", "space_group": "Pnna", "lattice_lengths_A": [5.564, 11.667, 4.98], "face": "(010)", "cells_in_the_ending": 1, "outer_planes_before_relaxing": "Sn, O₂ at 1.2 Å, O₂ at 2.4 Å, W₂ at 2.9 Å", "hse06_gap_eV": 1.78, "spin_orbit_coupling_included": true, "bare_ionisation_energy_eV": 5.49, "bare_electron_affinity_eV": 3.71}, "fit": "3 cells of SnWO₄(010) on 4 of GaP(110), with [100] along [001], in 83.5 Å² and 224 atoms; the film is strained by +2.9% and −2.3% in the plane and −0.2% along its normal", "values": {"valence_offset_eV": -0.36, "conduction_offset_eV": -0.8, "work_of_separation_J_per_m2": 0.41, "shortest_distance_across_A": 2.92, "interface_dipole_eV": -0.62, "alignment": "staggered (type II), with the lower conduction edge in SnWO₄ and the higher valence edge in GaP"}, "standard_errors": {}, "definitions": {"valence_offset_eV": "The film's valence edge less the substrate's.", "conduction_offset_eV": "The film's conduction edge less the substrate's.", "work_of_separation_J_per_m2": "The energy to part the interface into two relaxed slabs, with the film still strained.", "shortest_distance_across_A": "The shortest distance between an atom of the substrate and one of the film.", "interface_dipole_eV": "How far joining raises the film's levels against the substrate's, from where a common vacuum level puts them."}, "search": ["the learned potential PET-MAD, with D3's dispersion, relaxed 32 placings, and has a work of separation of 0.42 J/m² for this one", "GaP ends, before relaxing and in one cell of its face, in GaP, GaP at 1.9 Å", "SnWO₄ ends, before relaxing and in one cell of its face, in Sn, O₂ at 1.2 Å, O₂ at 2.4 Å, W₂ at 2.9 Å"], "other_endings": [], "bonding": "shortest distance across 2.92 Å (O–P, the film's atom first); contacts within 1.17 times their covalent radii and 0.7 Å of both atoms' shortest: Sn–Ga 2.4 per nm² at 2.97–3.04 Å", "structure": {"cell_A": [[0.0, 5.434, 0.0], [-15.371, 0.0, 0.0], [0.0, 0.0, 56.0]], "symbols": "Ga P Ga P Ga P Ga P Ga P Ga P Ga P Ga P Ga P Ga P Ga P Ga P Ga P Ga P Ga P Ga P Ga P Ga P Ga P Ga P Ga P Ga P Ga P Ga P Ga P Ga P Ga P Ga P Ga P Ga P Ga P Ga P Ga P Ga P Ga P Ga P Ga P Ga P Ga P Ga P Sn O O O O W W O O O O Sn Sn O O O O W W O O O O Sn Sn O O O O W W O O O O Sn Sn O O O O W W O O O O Sn Sn O O O O W W O O O O Sn Sn O O O O W W O O O O Sn Sn O O O O W W O O O O Sn Sn O O O O W W O O O O Sn Sn O O O O W W O O O O Sn Sn O O O O W W O O O O Sn Sn O O O O W W O O O O Sn Sn O O O O W W O O O O Sn", "substrate_atoms": 80, "positions_from_the_learned_potential_A": [[-9.61, 2.34, 7.61], [-11.53, 1.2, 7.01], [-11.53, 0.0, 9.06], [-9.61, 4.08, 9.15], [-9.61, 2.7, 11.07], [-11.53, 1.34, 11.04], [-11.53, 0.0, 12.97], [-9.61, 4.08, 12.97], [-9.61, 2.72, 14.9], [-11.53, 1.36, 14.9], [-11.53, 0.0, 16.82], [-9.61, 4.08, 16.82], [-9.61, 2.72, 18.74], [-11.53, 1.36, 18.74], [-11.55, 0.01, 20.66], [-9.62, 4.07, 20.65], [-9.62, 2.75, 22.61], [-11.54, 1.38, 22.58], [-11.54, 5.24, 24.31], [-9.61, 3.93, 24.64], [-5.77, 2.34, 7.61], [-7.69, 1.2, 7.01], [-7.69, 0.0, 9.06], [-5.77, 4.08, 9.15], [-5.76, 2.7, 11.07], [-7.69, 1.34, 11.04], [-7.69, 0.0, 12.97], [-5.76, 4.08, 12.97], [-5.76, 2.72, 14.9], [-7.69, 1.36, 14.9], [-7.69, 0.0, 16.82], [-5.76, 4.08, 16.82], [-5.76, 2.72, 18.74], [-7.69, 1.36, 18.74], [-7.7, 5.42, 20.64], [-5.76, 4.07, 20.64], [-5.78, 2.68, 22.54], [-7.71, 1.35, 22.56], [-7.68, 5.11, 24.19], [-5.75, 3.89, 24.54], [-1.93, 2.34, 7.61], [-3.85, 1.2, 7.01], [-3.84, 0.0, 9.06], [-1.92, 4.08, 9.15], [-1.92, 2.7, 11.07], [-3.84, 1.34, 11.04], [-3.84, 0.0, 12.97], [-1.92, 4.08, 12.97], [-1.92, 2.72, 14.9], [-3.84, 1.36, 14.9], [-3.84, 0.0, 16.82], [-1.92, 4.08, 16.82], [-1.92, 2.72, 18.74], [-3.84, 1.36, 18.74], [-3.83, 5.41, 20.63], [-1.91, 4.06, 20.67], [-1.9, 2.72, 22.62], [-3.83, 1.35, 22.55], [-3.83, 5.07, 24.11], [-1.93, 3.92, 24.65], [-13.46, 2.34, 7.61], [-0.01, 1.2, 7.01], [-0.0, 0.0, 9.06], [-13.45, 4.08, 9.15], [-13.45, 2.7, 11.07], [-0.0, 1.34, 11.04], [0.0, 0.0, 12.97], [-13.45, 4.08, 12.97], [-13.45, 2.72, 14.9], [0.0, 1.36, 14.9], [0.0, 0.0, 16.82], [-13.45, 4.08, 16.82], [-13.45, 2.72, 18.74], [0.0, 1.36, 18.74], [-15.35, 0.0, 20.66], [-13.45, 4.06, 20.69], [-13.44, 2.79, 22.7], [-15.35, 1.38, 22.59], [-0.02, 5.21, 24.29], [-13.46, 3.99, 24.75], [-3.5, 3.85, 48.99], [-0.13, 4.58, 48.13], [-4.07, 2.01, 48.17], [-1.99, 0.73, 47.01], [-2.44, 3.57, 47.06], [-3.41, 1.66, 46.49], [-0.89, 4.42, 46.46], [-14.78, 0.36, 45.94], [-5.02, 3.05, 45.9], [-1.62, 4.89, 44.76], [-2.7, 2.19, 44.82], [-3.27, 4.11, 43.61], [-1.06, 1.4, 43.6], [-2.7, 0.6, 42.39], [-1.64, 3.31, 42.39], [-4.78, 4.85, 41.26], [-14.94, 2.14, 41.25], [-0.89, 3.66, 40.69], [-3.45, 0.94, 40.69], [-2.13, 4.85, 40.13], [-2.21, 2.13, 40.13], [-4.21, 0.6, 38.99], [-0.14, 3.32, 38.99], [-3.62, 4.11, 37.78], [-0.71, 1.4, 37.78], [-0.13, 4.91, 36.57], [-4.2, 2.2, 36.57], [-2.22, 0.65, 35.43], [-2.12, 3.37, 35.43], [-3.45, 1.85, 34.87], [-0.89, 4.57, 34.87], [-14.94, 0.66, 34.31], [-4.77, 3.38, 34.3], [-1.65, 4.91, 33.17], [-2.69, 2.19, 33.17], [-3.27, 4.11, 31.96], [-1.06, 1.4, 31.95], [-2.68, 0.62, 30.72], [-1.65, 3.31, 30.7], [-4.91, 5.16, 29.59], [-14.68, 2.45, 29.66], [-0.92, 3.86, 29.05], [-3.44, 1.08, 29.03], [-2.32, 4.78, 28.47], [-1.9, 1.96, 28.39], [-4.24, 0.93, 27.37], [-0.18, 3.49, 27.4], [-0.74, 1.71, 26.54], [-8.63, 3.85, 48.99], [-5.25, 4.58, 48.13], [-9.19, 2.01, 48.17], [-7.11, 0.73, 47.01], [-7.56, 3.57, 47.06], [-8.53, 1.66, 46.49], [-6.01, 4.42, 46.46], [-4.53, 0.36, 45.94], [-10.15, 3.05, 45.9], [-6.74, 4.89, 44.76], [-7.82, 2.19, 44.82], [-8.4, 4.11, 43.61], [-6.19, 1.4, 43.6], [-7.82, 0.6, 42.39], [-6.76, 3.31, 42.39], [-9.9, 4.85, 41.26], [-4.69, 2.14, 41.25], [-6.01, 3.66, 40.69], [-8.58, 0.94, 40.69], [-7.26, 4.85, 40.13], [-7.33, 2.13, 40.13], [-9.33, 0.6, 38.99], [-5.26, 3.32, 38.99], [-8.75, 4.11, 37.78], [-5.83, 1.4, 37.78], [-5.26, 4.91, 36.57], [-9.33, 2.2, 36.57], [-7.35, 0.65, 35.43], [-7.24, 3.37, 35.43], [-8.57, 1.85, 34.87], [-6.01, 4.57, 34.87], [-4.69, 0.66, 34.31], [-9.89, 3.38, 34.3], [-6.77, 4.91, 33.17], [-7.82, 2.19, 33.17], [-8.4, 4.11, 31.96], [-6.19, 1.4, 31.95], [-7.84, 0.62, 30.8], [-6.74, 3.33, 30.76], [-10.06, 5.15, 29.64], [-4.42, 2.44, 29.62], [-6.05, 3.85, 29.08], [-8.58, 1.09, 29.11], [-7.47, 4.8, 28.54], [-7.05, 1.97, 28.53], [-9.34, 0.94, 27.44], [-5.4, 3.46, 27.43], [-6.04, 1.67, 26.56], [-13.75, 3.85, 48.99], [-10.38, 4.58, 48.13], [-14.32, 2.01, 48.17], [-12.23, 0.73, 47.01], [-12.69, 3.57, 47.06], [-13.66, 1.66, 46.49], [-11.13, 4.42, 46.46], [-9.65, 0.36, 45.94], [-15.27, 3.05, 45.9], [-11.87, 4.89, 44.76], [-12.95, 2.19, 44.82], [-13.52, 4.11, 43.61], [-11.31, 1.4, 43.6], [-12.95, 0.6, 42.39], [-11.89, 3.31, 42.39], [-15.03, 4.85, 41.26], [-9.81, 2.14, 41.25], [-11.14, 3.66, 40.69], [-13.7, 0.94, 40.69], [-12.38, 4.85, 40.13], [-12.46, 2.13, 40.13], [-14.45, 0.6, 38.99], [-10.38, 3.32, 38.99], [-13.87, 4.11, 37.78], [-10.96, 1.4, 37.78], [-10.38, 4.91, 36.57], [-14.45, 2.2, 36.57], [-12.47, 0.65, 35.43], [-12.37, 3.37, 35.43], [-13.7, 1.85, 34.87], [-11.13, 4.57, 34.87], [-9.81, 0.66, 34.31], [-15.02, 3.38, 34.3], [-11.9, 4.91, 33.17], [-12.94, 2.19, 33.17], [-13.52, 4.11, 31.96], [-11.31, 1.4, 31.95], [-12.95, 0.61, 30.8], [-11.89, 3.3, 30.76], [-15.18, 5.16, 29.62], [-9.58, 2.45, 29.68], [-11.19, 3.85, 29.1], [-13.68, 1.09, 29.1], [-12.6, 4.76, 28.56], [-12.12, 1.94, 28.48], [-14.4, 0.91, 27.44], [-10.51, 3.5, 27.43], [-11.02, 1.73, 26.55]], "relaxed_positions_A": [[-9.61, 2.34, 7.61], [-11.53, 1.2, 7.01], [-11.53, 0.0, 9.06], [-9.61, 4.08, 9.15], [-9.61, 2.7, 11.07], [-11.53, 1.34, 11.04], [-11.53, 0.0, 12.97], [-9.61, 4.08, 12.97], [-9.61, 2.72, 14.9], [-11.53, 1.36, 14.9], [-11.53, 0.0, 16.82], [-9.61, 4.08, 16.82], [-9.61, 2.72, 18.74], [-11.53, 1.36, 18.74], [-11.55, 0.01, 20.67], [-9.62, 4.07, 20.66], [-9.63, 2.74, 22.62], [-11.55, 1.38, 22.6], [-11.54, 5.24, 24.34], [-9.62, 3.91, 24.66], [-5.77, 2.34, 7.61], [-7.69, 1.2, 7.01], [-7.69, 0.0, 9.06], [-5.77, 4.08, 9.15], [-5.76, 2.7, 11.07], [-7.69, 1.34, 11.04], [-7.69, 0.0, 12.97], [-5.76, 4.08, 12.97], [-5.76, 2.72, 14.9], [-7.69, 1.36, 14.9], [-7.69, 0.0, 16.82], [-5.76, 4.08, 16.82], [-5.76, 2.72, 18.74], [-7.69, 1.36, 18.74], [-7.7, 5.41, 20.64], [-5.77, 4.06, 20.65], [-5.78, 2.67, 22.55], [-7.71, 1.34, 22.58], [-7.69, 5.09, 24.2], [-5.75, 3.88, 24.55], [-1.93, 2.34, 7.61], [-3.85, 1.2, 7.01], [-3.84, 0.0, 9.06], [-1.92, 4.08, 9.15], [-1.92, 2.7, 11.07], [-3.84, 1.34, 11.04], [-3.84, 0.0, 12.97], [-1.92, 4.08, 12.97], [-1.92, 2.72, 14.9], [-3.84, 1.36, 14.9], [-3.84, 0.0, 16.82], [-1.92, 4.08, 16.82], [-1.92, 2.72, 18.74], [-3.84, 1.36, 18.74], [-3.83, 5.4, 20.64], [-1.91, 4.06, 20.68], [-1.9, 2.72, 22.63], [-3.83, 1.34, 22.57], [-3.83, 5.05, 24.12], [-1.93, 3.9, 24.67], [-13.46, 2.34, 7.61], [-0.01, 1.2, 7.01], [-0.0, 0.0, 9.06], [-13.45, 4.08, 9.15], [-13.45, 2.7, 11.07], [-0.0, 1.34, 11.04], [0.0, 0.0, 12.97], [-13.45, 4.08, 12.97], [-13.45, 2.72, 14.9], [0.0, 1.36, 14.9], [0.0, 0.0, 16.82], [-13.45, 4.08, 16.82], [-13.45, 2.72, 18.74], [0.0, 1.36, 18.74], [-15.35, 0.0, 20.67], [-13.45, 4.06, 20.69], [-13.45, 2.79, 22.72], [-15.35, 1.37, 22.61], [-0.02, 5.2, 24.32], [-13.46, 3.97, 24.79], [-3.51, 3.87, 48.98], [-0.13, 4.6, 48.12], [-4.07, 2.03, 48.16], [-1.99, 0.76, 47.0], [-2.44, 3.59, 47.05], [-3.41, 1.68, 46.48], [-0.89, 4.44, 46.45], [-14.78, 0.38, 45.93], [-5.03, 3.07, 45.89], [-1.62, 4.91, 44.76], [-2.7, 2.21, 44.81], [-3.28, 4.13, 43.6], [-1.07, 1.42, 43.59], [-2.71, 0.62, 42.38], [-1.64, 3.33, 42.38], [-4.79, 4.88, 41.25], [-14.94, 2.16, 41.24], [-0.89, 3.68, 40.68], [-3.46, 0.96, 40.68], [-2.14, 4.87, 40.12], [-2.22, 2.15, 40.12], [-4.21, 0.62, 38.98], [-0.14, 3.34, 38.98], [-3.63, 4.14, 37.77], [-0.72, 1.42, 37.77], [-0.14, 4.93, 36.56], [-4.21, 2.22, 36.56], [-2.23, 0.67, 35.43], [-2.12, 3.39, 35.42], [-3.45, 1.87, 34.86], [-0.89, 4.59, 34.86], [-14.94, 0.68, 34.3], [-4.78, 3.4, 34.29], [-1.65, 4.93, 33.16], [-2.7, 2.21, 33.16], [-3.28, 4.13, 31.95], [-1.07, 1.42, 31.95], [-2.68, 0.63, 30.71], [-1.66, 3.32, 30.68], [-4.9, 5.17, 29.56], [-14.68, 2.47, 29.65], [-0.92, 3.86, 29.04], [-3.45, 1.09, 29.02], [-2.31, 4.8, 28.45], [-1.89, 1.97, 28.39], [-4.19, 0.96, 27.33], [-0.19, 3.5, 27.39], [-0.74, 1.72, 26.54], [-8.63, 3.87, 48.98], [-5.26, 4.6, 48.12], [-9.2, 2.03, 48.16], [-7.12, 0.76, 47.0], [-7.57, 3.59, 47.05], [-8.54, 1.68, 46.48], [-6.01, 4.44, 46.45], [-4.53, 0.38, 45.93], [-10.15, 3.07, 45.89], [-6.75, 4.91, 44.76], [-7.83, 2.21, 44.81], [-8.4, 4.13, 43.6], [-6.19, 1.42, 43.59], [-7.83, 0.62, 42.38], [-6.77, 3.33, 42.38], [-9.91, 4.88, 41.25], [-4.69, 2.16, 41.24], [-6.02, 3.68, 40.68], [-8.58, 0.96, 40.68], [-7.26, 4.87, 40.12], [-7.34, 2.15, 40.12], [-9.33, 0.62, 38.98], [-5.26, 3.34, 38.98], [-8.75, 4.14, 37.77], [-5.84, 1.42, 37.77], [-5.26, 4.93, 36.56], [-9.33, 2.22, 36.56], [-7.35, 0.67, 35.43], [-7.25, 3.39, 35.42], [-8.58, 1.87, 34.86], [-6.02, 4.59, 34.86], [-4.7, 0.68, 34.3], [-9.9, 3.4, 34.29], [-6.78, 4.93, 33.16], [-7.82, 2.21, 33.16], [-8.4, 4.13, 31.95], [-6.19, 1.42, 31.95], [-7.84, 0.63, 30.79], [-6.74, 3.34, 30.75], [-10.06, 5.17, 29.62], [-4.42, 2.45, 29.61], [-6.06, 3.86, 29.07], [-8.59, 1.09, 29.11], [-7.46, 4.81, 28.53], [-7.05, 1.99, 28.54], [-9.3, 0.95, 27.4], [-5.4, 3.46, 27.42], [-6.03, 1.67, 26.57], [-13.75, 3.87, 48.98], [-10.38, 4.6, 48.12], [-14.32, 2.03, 48.16], [-12.24, 0.76, 47.0], [-12.69, 3.59, 47.05], [-13.66, 1.68, 46.48], [-11.14, 4.44, 46.45], [-9.66, 0.38, 45.93], [-15.28, 3.07, 45.89], [-11.87, 4.91, 44.76], [-12.95, 2.21, 44.81], [-13.52, 4.13, 43.6], [-11.32, 1.42, 43.59], [-12.95, 0.62, 42.38], [-11.89, 3.33, 42.38], [-15.03, 4.88, 41.25], [-9.82, 2.16, 41.24], [-11.14, 3.68, 40.68], [-13.7, 0.96, 40.68], [-12.39, 4.87, 40.12], [-12.46, 2.15, 40.12], [-14.46, 0.62, 38.98], [-10.39, 3.34, 38.98], [-13.88, 4.14, 37.77], [-10.96, 1.42, 37.77], [-10.39, 4.93, 36.56], [-14.46, 2.22, 36.56], [-12.47, 0.67, 35.43], [-12.37, 3.39, 35.42], [-13.7, 1.87, 34.86], [-11.14, 4.59, 34.86], [-9.82, 0.68, 34.3], [-15.02, 3.4, 34.29], [-11.9, 4.93, 33.16], [-12.94, 2.21, 33.16], [-13.52, 4.13, 31.95], [-11.32, 1.42, 31.95], [-12.94, 0.61, 30.78], [-11.91, 3.31, 30.74], [-15.18, 5.18, 29.6], [-9.58, 2.46, 29.66], [-11.2, 3.85, 29.09], [-13.68, 1.1, 29.09], [-12.6, 4.79, 28.54], [-12.12, 1.96, 28.48], [-14.38, 0.93, 27.41], [-10.52, 3.51, 27.41], [-10.99, 1.74, 26.54]], "largest_force_eV_per_A": 0.041}, "run_times": ["structure search with the learned potential PET-MAD and D3 (224 atoms): 468 s on 16 vCPUs (AMD EPYC).", "r²SCAN+rVV10 potentials and edges of a bulk crystal in our DFT code, 2 runs (2 to 24 atoms): 3 to 9 s each on 16 vCPUs (AMD EPYC).", "HSE06 band edges of a bulk crystal in our DFT code (2 atoms): 8 s on 16 vCPUs (Intel Xeon).", "HSE06 band edges of a bulk crystal in our DFT code (24 atoms): 11 s on 60 vCPUs (AMD EPYC).", "r²SCAN+rVV10 relaxation of a slab in our DFT code, 3 runs (80 to 224 atoms): 39 to 476 s each on 16 vCPUs (AMD EPYC).", "r²SCAN+rVV10 single point of a slab in our DFT code, 3 runs (80 to 224 atoms): 68 to 310 s each on 16 vCPUs (AMD EPYC, Intel Xeon)."]}